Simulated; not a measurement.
{"property": "how strain changes a point defect's energies", "host": "monoclinic HfO2", "formula": "HfO2", "defect": "an interstitial C", "symbol": "C_i", "method": "Plane-wave PAW DFT, in a supercell of 144 sites with one k-point away from Γ, Gaussian smearing of 0.01 eV and no symmetry, at 0 K and without vibrations, dispersion or spin–orbit coupling. Each charge starts from its own lowest site, structure and spin, which a search of many sites, rebonded shapes and random moves had found in r²SCAN and HSE06, without strain. HSE06 relaxed the atoms to 0.005 eV/Å without strain, and to 0.01 at each strain of the series. DD-r²SCAN and r²SCAN each moved the atoms again, without strain. Each method has its own lattice and elastic constants, and its cutoff's middle is 510 eV in HSE06, 570 eV in DD-r²SCAN and 570 eV in r²SCAN. DD-r²SCAN is a dielectric-dependent global hybrid on r²SCAN, whose 22.0% of exact exchange is the inverse of r²SCAN's optical permittivity. Each relaxed cell was searched for lower electronic states, with an open shell's net spin held. A strained one starts from the unstrained structure and magnetic order, so another form may come lower under strain. Dipoles come from the stress less the perfect supercell's, averaged over the defect's own symmetry. Charged formation energies have Kumagai and Oba's correction, with r²SCAN's static permittivity and its slope in the strain. Their dipoles take the band edge's own slope, in place of the program's estimated offset.", "known_error": "Against measurements, and as a share of their mean size, HSE06 missed the volumes of 12 dopants in Si, Ge, GaAs and diamond by 20% on average, the pressure shifts of 16 levels in Si, Ge, GaAs and InP by 19%, and the traceless dipoles of 6 defects in Si and diamond by 26%, with every clear sign right. Most of those levels' shifts are largely the band's own. No other host was checked, and so no oxide or nitride.", "definitions": "Strain and stress are positive in tension. The conventional cell's a lies along x and its b in the plane of x and y, and tensors are listed as xx, yy, zz, yz, xz and xy. The elastic dipole is minus the formation energy's slope in the strain, with the atoms' chemical potentials fixed. The relaxation volume is that energy's slope in the pressure, where 1 Å³ is 6.24 meV/GPa. It's the crystal's change of volume at a fixed number of sites. An atom's listed neighbours are only its nearest, and may leave out bonds that are over about a tenth longer. A charged defect's values depend on where its electrons go, and have the Fermi level tied to the valence band's top unless they name the conduction band. Where a strain splits either edge, dipoles and slopes take its mean, while the series takes the highest valence state and the lowest conduction one. Under biaxial strain the crystal is a film on the named plane with a free face, and under uniaxial stress a bar along the named direction with free sides, both by linear elasticity. The values hold only for the printed form and its copies under the host's symmetry. Any form on an unlike site or along an unlike bond wasn't strained, though it can lie close in energy and have slopes of the other sign.", "notes": ["By the search it can also take the charge -4 and -2, at which it wasn't strained.", "All the methods share a supercell and k-point that needn't have the host's symmetry. Where an unpaired electron has nearly equal orbitals to choose from, that can pick one or turn the dipole.", "In HSE06 the correction for the charge's images gives +3 Å³ of the relaxation volume of the charge +4, which is less sure for that."], "host_crystal": {"space_group": "P2_1/c", "a_b_c_Å": {"HSE06": [5.127, 5.174, 5.302], "DD-r²SCAN": [5.102, 5.164, 5.274], "r²SCAN": [5.113, 5.182, 5.295]}, "β_in_HSE06_degrees": 99.6, "volume_per_atom_Å3": {"HSE06": 11.56, "DD-r²SCAN": 11.42, "r²SCAN": 11.53}, "bulk_modulus_GPa": {"HSE06": 209, "DD-r²SCAN": 202, "r²SCAN": 195}, "elastic_constants_in_HSE06_GPa": {"C11": 358, "C12": 180, "C13": 107, "C15": 45, "C22": 421, "C23": 174, "C25": -9, "C33": 305, "C35": 2, "C44": 97, "C46": -11, "C55": 101, "C66": 141}, "band_gap_eV": {"HSE06": 5.72, "DD-r²SCAN": 6.59, "r²SCAN": 4.59}, "gap_under_pressure_meV_per_GPa": {"HSE06": 0.4, "DD-r²SCAN": 7.8, "r²SCAN": 5.4}, "dipole_to_add_per_unit_charge_for_the_conduction_band_in_HSE06_eV": [0.9, 1.7, -2.1, 0.0, -2.7, 0.0]}, "states": [{"charge": 4, "net_spin_μB": 0, "structure_in_HSE06": {"point_group_within_0.1_Å": "1", "in_words": "One C lies between the sites, with 4 O at 1.38 to 1.42 Å. The host's other largest moves are O by 0.88 Å, O by 0.84 Å, O by 0.70 Å and O by 0.35 Å.", "nearest_atoms_Å": ["C 0.00 0.00 0.00", "O 0.19 1.10 -0.81", "O 0.47 0.08 1.30", "O 0.73 -1.02 -0.60", "O -1.37 -0.34 0.13", "O -0.30 2.62 1.25"]}, "Bader_charges_and_volumes_in_HSE06": "C +2.10 e and 2.3 Å³; the perfect host's Hf +2.77 e and 9.8 Å³; the perfect host's O -1.39 e and 12.5 Å³", "elastic_dipole_eV": {"HSE06": [-4.2, 21.3, 8.8, 5.8, 4.1, -1.1], "DD-r²SCAN": [-7.4, 21.3, 3.1, 5.9, 4.9, -1.3], "r²SCAN": [-5.9, 20.9, 4.1, 5.4, 4.4, -1.2]}, "relaxation_volume_Å3": {"HSE06": 3.4, "DD-r²SCAN": -1.3, "r²SCAN": 0.0}, "relaxation_volume_with_the_Fermi_level_at_the_conduction_band_Å3": {"HSE06": 3.6, "DD-r²SCAN": 3.7, "r²SCAN": 3.5}, "slopes_of_the_formation_energy": {"meV_per_%_of_biaxial_strain": {"(0 0 1)": {"HSE06": -76, "DD-r²SCAN": -95, "r²SCAN": -97}}, "meV_per_%_of_strain_under_uniaxial_stress": {"[1 0 0]": {"HSE06": 154, "DD-r²SCAN": 188, "r²SCAN": 168}}}}, {"charge": 2, "net_spin_μB": 0, "structure_in_HSE06": {"point_group_within_0.1_Å": "1", "in_words": "One C lies between the sites, with 2 O at 1.30 to 1.32 Å and 1 Hf at 2.35 Å. The host's other largest moves are O by 0.45 Å, O by 0.43 Å and Hf by 0.34 Å.", "nearest_atoms_Å": ["C 0.00 0.00 0.00", "O 0.30 -0.86 -0.93", "O 0.65 1.12 -0.20", "Hf -1.24 -0.38 1.97", "Hf 2.37 0.01 -1.12"]}, "Bader_charges_and_volumes_in_HSE06": "C +1.21 e and 5.9 Å³", "elastic_dipole_eV": {"HSE06": [6.6, 13.0, 7.3, 0.1, 2.1, -1.5], "DD-r²SCAN": [5.8, 13.0, 5.5, 0.2, 2.4, -1.5], "r²SCAN": [6.2, 12.8, 5.9, 0.3, 2.3, -1.4]}, "relaxation_volume_Å3": {"HSE06": 5.6, "DD-r²SCAN": 4.3, "r²SCAN": 4.9}, "relaxation_volume_with_the_Fermi_level_at_the_conduction_band_Å3": {"HSE06": 5.8, "DD-r²SCAN": 6.8, "r²SCAN": 6.6}, "slopes_of_the_formation_energy": {"meV_per_%_of_biaxial_strain": {"(0 0 1)": {"HSE06": -121, "DD-r²SCAN": -129, "r²SCAN": -126}}, "meV_per_%_of_strain_under_uniaxial_stress": {"[1 0 0]": {"HSE06": 3, "DD-r²SCAN": 11, "r²SCAN": 5}}}}, {"charge": 1, "net_spin_μB": 1, "structure_in_HSE06": {"point_group_within_0.04_Å": "1", "in_words": "One C lies between the sites, with 2 O at 1.41 Å and 1 Hf at 2.33 Å. The host's other largest moves are O by 0.34 Å and O by 0.33 Å. The largest moments, in μB, are 0.48 on C, 0.11 on O and 0.11 on O.", "nearest_atoms_Å": ["C 0.00 0.00 0.00", "O 0.13 -0.84 -1.13", "O 0.49 1.28 -0.34", "Hf -1.33 -0.36 1.88"]}, "Bader_charges_and_volumes_in_HSE06": "C +0.56 e and 7.8 Å³", "elastic_dipole_eV": {"HSE06": [6.1, 9.2, 3.1, 0.1, 2.7, -2.9], "DD-r²SCAN": [6.1, 9.1, 2.9, 0.2, 2.7, -3.0], "r²SCAN": [6.4, 9.1, 3.3, 0.3, 2.7, -2.9]}, "relaxation_volume_Å3": {"HSE06": 3.5, "DD-r²SCAN": 3.1, "r²SCAN": 3.5}, "relaxation_volume_with_the_Fermi_level_at_the_conduction_band_Å3": {"HSE06": 3.6, "DD-r²SCAN": 4.3, "r²SCAN": 4.4}, "slopes_of_the_formation_energy": {"meV_per_%_of_biaxial_strain": {"(0 0 1)": {"HSE06": -115, "DD-r²SCAN": -117, "r²SCAN": -115}}, "meV_per_%_of_strain_under_uniaxial_stress": {"[1 0 0]": {"HSE06": -8, "DD-r²SCAN": -9, "r²SCAN": -11}}}}], "levels": [{"transition": "(+4/+2)", "above_the_valence_band_eV": {"HSE06": 2.3, "DD-r²SCAN": 2.68, "r²SCAN": 1.42}, "growth_of_its_distance_from_the_valence_band_meV_per_GPa": {"HSE06": 7, "DD-r²SCAN": 17, "r²SCAN": 15}, "growth_of_its_distance_from_the_conduction_band_meV_per_GPa": {"HSE06": -7, "DD-r²SCAN": -9, "r²SCAN": -10}}, {"transition": "(+2/+1)", "above_the_valence_band_eV": {"HSE06": 3.57, "DD-r²SCAN": 3.9, "r²SCAN": 2.7}, "growth_of_its_distance_from_the_valence_band_meV_per_GPa": {"HSE06": -13, "DD-r²SCAN": -7, "r²SCAN": -8}, "growth_of_its_distance_from_the_conduction_band_meV_per_GPa": {"HSE06": 14, "DD-r²SCAN": 15, "r²SCAN": 14}}], "agreement_of_the_methods": "Each of the defect's volumes and slopes has 3 methods. Of the 16 that aren't close to zero, they differ on the sign of 1 (the volume of the charge +4), and their range is a median 20% of the largest size. They agree on the order of the charges' volumes.", "series_in_HSE06": {"hydrostatic_pressure": {"volume_change_%": [-1.5, 0.0, 1.5], "pressure_GPa": [3.05, 0.0, -3.16], "band_gap_eV": [5.732, 5.718, 5.723], "charge_+4": {"change_in_formation_energy_meV": [26, 0, -116], "the_same_at_the_conduction_band_meV": [81, 0, -97], "mean_distance_from_C_to_its_4_nearest_O_Å": [1.39, 1.391, 1.393]}, "charge_+2": {"change_in_formation_energy_meV": [95, 0, -125], "the_same_at_the_conduction_band_meV": [123, 0, -116], "mean_distance_from_C_to_its_2_nearest_O_Å": [1.308, 1.308, 1.308]}, "charge_+1": {"change_in_formation_energy_meV": [68, 0, -73], "the_same_at_the_conduction_band_meV": [82, 0, -68], "mean_distance_from_C_to_its_2_nearest_O_Å": [1.408, 1.409, 1.41]}, "(+4/+2)_above_the_valence_band_eV": [2.332, 2.297, 2.292], "(+2/+1)_above_the_valence_band_eV": [3.538, 3.566, 3.618]}, "biaxial_strain_on_(0 0 1)": {"strain_%": [-2.0, -1.0, 0.0, 1.0, 2.0], "stress_GPa": [-8.91, -4.41, 0.0, 4.24, 8.28], "volume_change_per_unit_strain": 1.08, "band_gap_eV": [5.882, 5.782, 5.718, 5.67, 5.63], "rise_of_the_valence_top_beyond_its_mean_slope_meV": [-37, -8, 0, -7, -28], "charge_+4": {"change_in_formation_energy_meV": [20, 49, 0, -118, -307], "the_same_at_the_conduction_band_meV": [675, 303, 0, -312, -660], "mean_distance_from_C_to_its_4_nearest_O_Å": [1.387, 1.39, 1.391, 1.393, 1.395]}, "charge_+2": {"change_in_formation_energy_meV": [199, 110, 0, -129, -274], "the_same_at_the_conduction_band_meV": [527, 238, 0, -226, -451], "mean_distance_from_C_to_its_2_nearest_O_Å": [1.307, 1.307, 1.308, 1.309, 1.309]}, "charge_+1": {"change_in_formation_energy_meV": [235, 116, 0, -115, -229], "the_same_at_the_conduction_band_meV": [399, 179, 0, -163, -317], "mean_distance_from_C_to_its_2_nearest_O_Å": [1.407, 1.408, 1.409, 1.41, 1.41]}, "(+4/+2)_above_the_valence_band_eV": [2.387, 2.328, 2.297, 2.291, 2.313], "(+2/+1)_above_the_valence_band_eV": [3.602, 3.571, 3.566, 3.58, 3.611]}, "uniaxial_stress_along_[1 0 0]": {"strain_%": [-1.0, 0.0, 1.0], "stress_GPa": [-2.48, 0.0, 2.59], "volume_change_per_unit_strain": 0.49, "band_gap_eV": [5.737, 5.718, 5.7], "charge_+4": {"change_in_formation_energy_meV": [-159, 0, 131], "the_same_at_the_conduction_band_meV": [-85, 0, 58], "mean_distance_from_C_to_its_4_nearest_O_Å": [1.391, 1.391, 1.392]}, "charge_+2": {"change_in_formation_energy_meV": [-7, 0, -1], "the_same_at_the_conduction_band_meV": [30, 0, -38], "mean_distance_from_C_to_its_2_nearest_O_Å": [1.308, 1.308, 1.308]}, "charge_+1": {"change_in_formation_energy_meV": [8, 0, -9], "the_same_at_the_conduction_band_meV": [27, 0, -27], "mean_distance_from_C_to_its_2_nearest_O_Å": [1.409, 1.409, 1.41]}, "(+4/+2)_above_the_valence_band_eV": [2.373, 2.297, 2.231], "(+2/+1)_above_the_valence_band_eV": [3.581, 3.566, 3.558]}}, "run_times": ["HSE06 relaxation and search for lower states of the perfect supercell, in the DFT code (144 atoms): 42 s on one H200.", "HSE06 relaxation and search for lower states, in the DFT code, 2 runs (145 atoms): 49 to 64 s each on one H200.", "HSE06 relaxations and searches for lower states under strain of the perfect supercell, in the DFT code, 2 runs (144 atoms): 76 to 92 s each on one H200.", "HSE06 relaxations and searches for lower states under strain of the perfect supercell, in the DFT code (144 atoms): 138 s on one H100.", "HSE06 relaxations and searches for lower states under strain, in the DFT code, 2 runs (145 atoms): 249 to 306 s each on one H100.", "HSE06 relaxations and searches for lower states under strain, in the DFT code (145 atoms): 291 s on one H200.", "HSE06 relaxation and search for lower states, in the DFT code (145 atoms): 39 s on one H100.", "DD-r²SCAN relaxation and search for lower states of the perfect supercell, in the DFT code (144 atoms): 56 s on one H200.", "DD-r²SCAN relaxation and search for lower states, in the DFT code (145 atoms): 57 s on one H100.", "DD-r²SCAN relaxation and search for lower states, in the DFT code, 2 runs (145 atoms): 56 to 58 s each on one H200.", "r²SCAN relaxation and search for lower states of the perfect supercell, in the DFT code (144 atoms): 178 s on 16 vCPUs (AMD EPYC).", "r²SCAN relaxation and search for lower states, in the DFT code, 3 runs (145 atoms): 205 to 392 s each on 16 vCPUs (AMD EPYC)."]}